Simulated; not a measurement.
{"material": "R-3m BaTiF₆(01-12) on I-42d SiO₂(100)", "family": "junctions of semiconductors and insulators", "design": {"substrate": "SiO2 I-42d", "film": "BaTiF6", "fit": 1}, "method": "One abrupt interface between two stoichiometric slabs in vacuum, at 0 K, with the film strained to the substrate. Indices are on the axes of each space group's standard setting. Each crystal was relaxed beforehand in r²SCAN+rVV10 in VASP. The learned potential PET-MAD ranked its faces and endings, and with D3 chose the arrangement, and but for magnetic metals and some other magnets set the film's thinning and inner displacements and each slab's far face, which DFT holds as they are. r²SCAN+rVV10 in our DFT code (PAW, 480 eV, dipole correction) relaxed up to 6 Å on each side of the interface, and the same atoms of each slab alone, for up to three pairs of endings. The values are those of the pair with the highest work of separation less the cost of its two cuts, which is the potential's less what the bare slabs gain in DFT. That pair's bare substrate is then looked up in a table, made once beforehand, of the slabs that this library's calculations relaxed for the same cut of that face. The lowest in the same cell and on the same k-mesh is taken, unless one on another mesh, or in a smaller cell that tiles this one, is clearly lower. Any with more paired anions is passed over. The table's slab is run as it stands, in this cell and on this k-mesh, and here it's 1.06 J/m² lower than the search's own. So the work of separation, the substrate's bare levels and the dipole are that slab's. The bare film is the search's own, and may not be its lowest. The field that carries the joined cell's band edges to the interface is still fitted with the search's own slab. Band edges are those of the unstrained bulk crystals in HSE06, plus any spin–orbit shift, lined up by the atoms' potentials in each slab's middle, and followed to the interface along any field there. The spin–orbit shifts of BaTiF₆ are from r²SCAN in VASP.", "check_against_measurements": {"summary": "The valence offsets were compared with published measurements on 103 pairs, whatever face was measured, and the conduction offsets on 40, many of them derived from measured gaps. They were 0.91 and 0.93 eV off (root mean square). Half of the valence offsets were within 0.38 eV, but 19 missed by over 1 eV, and the worst by 3.9 eV. Sorted afterwards, those with a face that is said to be made neutral by a partly filled plane, or with a warning of a field, did no better than predicting no change, and those with a gap of over 6 eV were about 1.2 eV off. The work and the dipole are unchecked. About a fifth of the library was added after this comparison: most of its magnets, ordered alloys and semimetals, every crystal of over 24 atoms, and those with Pr, Nd or a noble gas.", "properties": {"valence offset": {"bar": "missed, with a mean error in a change of 0.92 eV, against a bar of 0.35 and 1.76 for predicting no change", "least_change_taken_as_resolved": "0.95 eV"}, "conduction offset": {"bar": "missed, with a mean error in a change of 0.70 eV, against a bar of 0.35 and 1.42 for predicting no change", "least_change_taken_as_resolved": "0.95 eV"}}}, "known_limit": "Our DFT code often warns that a k-mesh, which is shifted off Γ, lacks the crystal's symmetry. For 107 bulk crystals with that warning, the HSE06 gaps were within 0.1 eV of VASP's. Its effect on the slabs is untested.", "warnings": ["Nothing tests how far the two crystals would react in time, or whether this interface could be grown. Other faces, endings or oxygen contents can give very different values."], "caution": "Some of these results are doubtful; see the notes after them.", "substrate": {"formula": "SiO2", "space_group": "I-42d", "lattice_lengths_A": [4.886, 4.886, 7.298], "face": "(100)", "cells_in_the_ending": 1, "outer_planes_before_relaxing": "O, O at 0.7 Å, Si₂ at 1.2 Å, O at 1.7 Å (the cut goes through a plane of O₂, and leaves it partly filled, with O)", "on_the_relaxed_bare_face": "each element's outermost atom lies at a depth of 0.0 Å for O and 1.2 Å for Si", "hse06_gap_eV": 7.83, "r2scan_rvv10_gap_without_spin_orbit_coupling_eV": 6.53, "spin_orbit_coupling_included": false, "bare_ionisation_energy_eV": 9.83, "bare_electron_affinity_eV": 2.0}, "film": {"formula": "BaTiF6", "space_group": "R-3m", "lattice_lengths_A": [7.346, 7.346, 7.177], "face": "(01-12)", "cells_in_the_ending": 1, "outer_planes_before_relaxing": "F, F₂ at 1.1 Å, BaTi at 1.7 Å, F₂ at 2.3 Å", "on_the_relaxed_bare_face": "each element's outermost atom lies at a depth of 0.0 Å for F, 1.6 Å for Ti and 1.9 Å for Ba", "note": "The lattice lengths are the unstrained crystal's, and the bare levels the strained film's.", "hse06_gap_eV": 6.64, "r2scan_rvv10_gap_without_spin_orbit_coupling_eV": 4.98, "spin_orbit_coupling_included": true, "bare_ionisation_energy_eV": 10.28, "bare_electron_affinity_eV": 3.64}, "fit": "1 cell of BaTiF₆(01-12) on 1 of SiO₂(100), with [01-1-1] along [010], in 35.7 Å² and 96 atoms; the film is strained by +0.3% and −0.7% in the plane and +0.2% along its normal", "values": {"valence_offset_eV": -1.03, "conduction_offset_eV": -2.22, "work_of_separation_J_per_m2": 0.84, "shortest_distance_across_A": 1.64, "interface_dipole_eV": -0.58, "alignment": "staggered (type II), with the lower conduction edge in BaTiF₆ and the higher valence edge in SiO₂"}, "standard_errors": {}, "definitions": {"valence_offset_eV": "The film's valence edge less the substrate's.", "conduction_offset_eV": "The film's conduction edge less the substrate's.", "work_of_separation_J_per_m2": "The energy to part the interface into two relaxed slabs, with the film still strained.", "shortest_distance_across_A": "The shortest distance between an atom of the substrate and one of the film.", "interface_dipole_eV": "How far joining raises the film's levels against the substrate's, from where a common vacuum level puts them."}, "search": ["the learned potential PET-MAD, with D3's dispersion, relaxed 32 placings, and has a work of separation of 1.88 J/m² for this one, against its own bare slabs", "SiO₂ ends, before relaxing and in one cell of its face, in O, O at 0.7 Å, Si₂ at 1.2 Å, O at 1.7 Å (the cut goes through a plane of O₂, and leaves it partly filled, with O)", "BaTiF₆ ends, before relaxing and in one cell of its face, in F, F₂ at 1.1 Å, BaTi at 1.7 Å, F₂ at 2.3 Å"], "other_endings": [], "bonding": "shortest distance across 1.64 Å (F–Si, the film's atom first); contacts within 1.17 times their covalent radii and 0.7 Å of both atoms' shortest: F–Si 2.8 per nm² at 1.64 Å, Ba–O 8.4 per nm² at 2.77–2.95 Å, Ba–Si 2.8 per nm² at 3.47 Å", "structure": {"cell_A": [[4.886, 0.0, 0.0], [0.0, 7.298, 0.0], [0.0, 0.0, 51.84]], "symbols": "O O Si Si O O O O Si Si O O O O Si Si O O O O Si Si O O O O Si Si O O O O Si Si O O O O Si Si O O O O Si Si O O F F F Ba Ti F F F F F F Ba Ti F F F F F F Ba Ti F F F F F F Ba Ti F F F F F F Ba Ti F F F F F F Ba Ti F F F", "substrate_atoms": 48, "positions_from_the_learned_potential_A": [[4.09, 0.76, 6.59], [1.07, 2.74, 7.26], [4.72, 1.63, 7.65], [2.17, 3.28, 8.23], [3.63, 2.75, 8.38], [1.86, 4.59, 9.05], [0.54, 1.02, 9.02], [3.74, 6.36, 9.7], [2.49, 5.53, 10.26], [0.04, 0.05, 10.21], [1.29, 6.47, 10.75], [4.36, 0.91, 11.45], [2.97, 4.55, 11.44], [1.22, 2.74, 12.15], [4.89, 1.82, 12.68], [2.44, 3.65, 12.68], [3.66, 2.74, 13.2], [1.92, 4.56, 13.9], [0.53, 0.91, 13.9], [3.66, 6.39, 14.59], [2.44, 5.47, 15.12], [0.0, 0.0, 15.12], [1.22, 6.39, 15.65], [4.36, 0.91, 16.34], [2.97, 4.56, 16.34], [1.22, 2.74, 17.04], [4.89, 1.82, 17.56], [2.44, 3.65, 17.56], [3.66, 2.74, 18.09], [1.92, 4.56, 18.78], [0.53, 0.91, 18.78], [3.66, 6.39, 19.48], [2.44, 5.47, 20.01], [0.0, 0.0, 20.01], [1.22, 6.38, 20.53], [4.38, 0.91, 21.24], [2.96, 4.57, 21.23], [1.36, 2.61, 21.92], [0.07, 1.81, 22.44], [2.5, 3.62, 22.46], [3.8, 2.81, 22.95], [1.93, 4.44, 23.7], [0.48, 0.9, 23.72], [3.3, 6.6, 24.2], [2.34, 5.46, 24.91], [4.67, 7.21, 24.76], [0.86, 6.13, 25.26], [2.97, 4.87, 26.22], [3.67, 4.75, 45.25], [0.72, 3.29, 44.16], [0.72, 6.2, 44.16], [2.12, 1.09, 43.34], [4.53, 4.75, 43.69], [3.29, 6.02, 42.95], [3.29, 3.47, 42.94], [4.5, 1.09, 42.13], [0.4, 4.75, 41.92], [1.52, 7.12, 40.98], [1.52, 2.37, 40.99], [2.77, 4.75, 40.5], [0.31, 1.09, 40.36], [3.98, 2.37, 39.79], [3.98, 7.11, 39.79], [0.24, 4.74, 38.98], [1.06, 1.1, 38.66], [2.21, 3.48, 37.88], [2.21, 6.01, 37.88], [3.43, 1.1, 37.26], [0.99, 4.74, 37.26], [4.65, 6.01, 36.63], [4.65, 3.48, 36.63], [0.91, 1.1, 35.85], [1.73, 4.74, 35.53], [2.88, 7.13, 34.75], [2.89, 2.36, 34.75], [4.1, 4.74, 34.13], [1.66, 1.1, 34.13], [0.44, 2.36, 33.5], [0.44, 7.13, 33.5], [1.59, 4.74, 32.72], [2.41, 1.1, 32.4], [3.46, 3.41, 31.63], [3.59, 5.98, 31.58], [4.8, 1.1, 31.03], [2.31, 4.74, 30.98], [1.25, 6.13, 30.36], [0.99, 3.55, 30.41], [2.34, 1.37, 29.6], [3.04, 4.58, 29.28], [4.18, 7.06, 28.56], [4.43, 2.25, 28.32], [0.43, 4.7, 27.72], [3.01, 1.09, 27.94], [2.11, 2.32, 26.99], [1.83, 7.1, 27.52], [4.22, 0.77, 26.07]], "relaxed_positions_A": [[4.09, 0.76, 6.59], [1.07, 2.74, 7.26], [4.72, 1.63, 7.65], [2.17, 3.28, 8.23], [3.63, 2.75, 8.38], [1.86, 4.59, 9.05], [0.54, 1.02, 9.02], [3.74, 6.36, 9.7], [2.49, 5.53, 10.26], [0.04, 0.05, 10.21], [1.29, 6.47, 10.75], [4.36, 0.91, 11.45], [2.97, 4.55, 11.44], [1.22, 2.74, 12.15], [4.89, 1.82, 12.68], [2.44, 3.65, 12.68], [3.66, 2.74, 13.2], [1.92, 4.56, 13.9], [0.53, 0.91, 13.9], [3.66, 6.39, 14.59], [2.44, 5.47, 15.12], [0.0, 0.0, 15.12], [1.22, 6.39, 15.65], [4.36, 0.91, 16.34], [2.97, 4.56, 16.34], [1.22, 2.74, 17.04], [4.89, 1.82, 17.56], [2.44, 3.65, 17.56], [3.66, 2.74, 18.09], [1.92, 4.56, 18.78], [0.53, 0.91, 18.78], [3.66, 6.39, 19.48], [2.44, 5.47, 20.01], [0.0, 0.0, 20.01], [1.22, 6.38, 20.53], [4.38, 0.91, 21.24], [2.96, 4.57, 21.23], [1.38, 2.6, 21.92], [0.07, 1.81, 22.44], [2.51, 3.62, 22.45], [3.81, 2.81, 22.95], [1.93, 4.43, 23.7], [0.48, 0.9, 23.72], [3.3, 6.6, 24.19], [2.34, 5.45, 24.91], [4.67, 7.2, 24.75], [0.86, 6.12, 25.25], [2.98, 4.88, 26.22], [3.67, 4.75, 45.23], [0.72, 3.3, 44.14], [0.72, 6.2, 44.14], [2.12, 1.09, 43.32], [4.53, 4.75, 43.67], [3.29, 6.02, 42.92], [3.29, 3.47, 42.92], [4.5, 1.1, 42.11], [0.39, 4.75, 41.9], [1.52, 7.12, 40.96], [1.52, 2.38, 40.96], [2.77, 4.75, 40.48], [0.31, 1.1, 40.34], [3.98, 2.37, 39.77], [3.98, 7.11, 39.76], [0.24, 4.75, 38.95], [1.06, 1.1, 38.64], [2.21, 3.48, 37.86], [2.21, 6.01, 37.86], [3.43, 1.1, 37.23], [0.99, 4.75, 37.23], [4.65, 6.02, 36.61], [4.65, 3.48, 36.61], [0.91, 1.1, 35.82], [1.73, 4.75, 35.51], [2.88, 7.13, 34.73], [2.89, 2.36, 34.73], [4.1, 4.75, 34.1], [1.66, 1.1, 34.1], [0.44, 2.37, 33.48], [0.44, 7.13, 33.48], [1.59, 4.75, 32.69], [2.41, 1.1, 32.38], [3.46, 3.42, 31.62], [3.59, 5.98, 31.57], [4.79, 1.1, 31.02], [2.32, 4.74, 30.96], [1.26, 6.14, 30.35], [0.99, 3.56, 30.39], [2.34, 1.38, 29.59], [3.05, 4.57, 29.26], [4.17, 7.06, 28.57], [4.44, 2.24, 28.32], [0.43, 4.7, 27.7], [3.01, 1.09, 27.93], [2.11, 2.32, 26.99], [1.82, 7.1, 27.52], [4.23, 0.76, 26.07]], "largest_force_eV_per_A": 0.032}, "notes_on_the_results": {"warnings": ["Alone, the slab of SiO₂ has states deep in its gap, as a face that isn't fully reconstructed does. Its bare levels, the dipole and the work may therefore be far from a real surface's, and so may the line-up where the crystals hardly bond.", "Alone, the slab of SiO₂ has rearranged, moving an atom of O by 2.2 Å. Its bare levels are that slab's, and the work is measured against it.", "The method joins the film to the table's slab again only where under 0.5 J/m² of work is left, so this joined cell is the search's own, and may not be the lowest. A lower one would have a higher work, and could have another line-up and dipole.", "The comparison with measurements had each search's own bare slabs and joined cell, so it doesn't test a work that is found this way."]}, "run_times": ["structure search with the learned potential PET-MAD and D3 (96 atoms): 314 s on 16 vCPUs (AMD EPYC).", "r²SCAN+rVV10 potentials and edges of a bulk crystal in our DFT code, 2 runs (6 to 8 atoms): 5 to 6 s each on 16 vCPUs (AMD EPYC).", "HSE06 band edges of a bulk crystal in our DFT code, 2 runs (6 to 8 atoms): 7 to 8 s each on 16 vCPUs (AMD EPYC).", "r²SCAN+rVV10 relaxation of a slab in our DFT code, 3 runs (48 to 96 atoms): 38 to 81 s each on 16 vCPUs (AMD EPYC).", "r²SCAN+rVV10 single point of a slab in our DFT code, 3 runs (48 to 96 atoms): 28 to 77 s each on 16 vCPUs (AMD EPYC).", "r²SCAN+rVV10 single point of the table's slab in our DFT code (48 atoms): 32 s on 16 vCPUs (AMD EPYC).", "HSE06 band edges of SiO₂, at listed points and over the zone, in our DFT code (6 atoms): 9 s on 16 vCPUs (AMD EPYC).", "HSE06 band edges of BaTiF₆, at listed points and over the zone, in our DFT code (8 atoms): 14 s on 16 vCPUs (AMD EPYC)."]}